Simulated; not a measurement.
{"reaction": "Mo(CO)5 + SiH3NHSiH3 → MoH(N(SiH3)2)(CO)5", "site": "SiH3NHSiH3 stands for an imide bridge. The surface is silicon nitride.", "fragment": "Mo(CO)5 is a fragment of the precursor Mo(CO)6, and the cost of making it is left out.", "what": "Oxidative addition. It breaks H–N, and makes Mo–H and Mo–N.", "about": "In area-selective deposition, unwanted growth often starts at a few sites or flaws of the surface that should stay bare. This is one first reaction at such a site, of a precursor, a fragment of one, an inhibitor, a co-reactant or a by-product. The second reactant is a small molecule that stands for one site of a surface, and its other groups only cap the bonds that would go on into the solid. It's free in the gas, so it lacks the solid's stiffness, crowding and neighbouring sites, and a cap that bends round and binds can set a value or a trend. Each molecule is taken as a monomer, though some dimerise, as many of Al's do. The entropies and rates are those of two free molecules, so they don't give a chance of sticking to a surface. The reaction was listed by rule, so the same pair may react faster in another way, and its molecules may never have been made. A complex may be held by a cap, and needn't be the lowest. Formulas show which atoms were joined at the start, and no multiple bonds.", "method": {"program": "PySCF 2.15.1, in Gaussian basis sets with density fitting. Elements beyond Kr have scalar-relativistic core potentials, and lighter ones no relativity.", "search": "The learned potential OrbMol-v2 searched each molecule's shapes, conformers and spins. It sought the path from random guesses with the bonds half made, and by drawing the free molecules together, and followed each saddle down on both sides. Isomers of one complex are taken to interconvert freely.", "structures": "The lowest few forms of each molecule and the lowest path's saddles were relaxed in ωB97X-D3(BJ), in def2-TZVP with def2-SVP on C and H. So were that path's intermediates, and the reactants' complex and the deepest one where the potential binds them by over 34 kJ/mol, in one whole spin. That functional also gave the harmonic vibrations (by finite differences), the dipoles, the Mayer bond orders and the Hirshfeld charges, whose free atoms are spherical, spin-restricted Hartree–Fock ones.", "energies": "Single points on those structures in def2-TZVPD, with no counterpoise correction. ωB97M-V is the main method, and each molecule has the spin that is lowest in it. Open shells are unrestricted, and so is a singlet saddle, pair's complex or molecule with a partly filled d shell, where ωB97X-D3(BJ) finds that lower. Those states were tested for stability only in that functional, from which the others start. The d⁰ molecules of Cr, Ru and Os were tested too, unless a doubt says otherwise, but are taken as open shells only where all four functionals prefer that by 8 kJ/mol or more, since exact exchange favours it. Other singlet molecules are restricted and untested. r²SCAN has no exact exchange, and usually puts barriers too low. Spin–orbit coupling is left out, but for the levels of free O, OH and halogen atoms, which are from separate first-order PBE0 runs in our DFT code.", "thermal_terms": "Ideal gases at 1 bar, of rigid rotors with unscaled harmonic vibrations, each in one conformer. The entropy of modes under about 100 cm⁻¹ is damped by Grimme's formula. All the methods share these terms.", "rates": "Transition-state theory from the free reactants over each saddle, with Eckart's tunnelling. That is in series with their meeting, as hard spheres 5 Å across, and with the products' parting, by detailed balance with such a meeting (or for a single product, with its falling apart at kT/h). They're forward rates, in the limit of high pressure, with any complex in a steady state. An error of 10 kJ/mol changes one eightfold at 300 °C. The shared entropies' error can be tenfold too, and isn't in the spread."}, "known_errors": ["Against measurements on small molecules, ωB97M-V missed three of our five marks. Its reaction enthalpies are off by 7 kJ/mol on average (8%) in 27 cases with no transition metal, which passed, and by 20 (24%) in 14 with one, which missed. Its 16 rates of abstraction are off threefold on average, which passed. Its 12 other rates are off twentyfold, and their changes between like cases by 106%, which missed. The worst are its only two of transition metals: Ti(NMe2)4 with NH3 is ten million times too slow, for no known reason, and Fe(CO)4 with H2, which changes spin, 20,000 times too fast. Its 20 activation energies are off by 7 kJ/mol (42%), which missed. In that order CCSD(T), which lacks that Ti case, is off by 6%, 16%, elevenfold, eightfold and 21%. Four more cases have no calculated rate. Nearly all the rates are of silanes and germanes, and none is of Mo, W, Ru, Rh or Ir, nor of an exchange between centres, a silylation, an addition to an oxo or a transfer of O.", "In 47 random cases with a rate, most of them small, a separate search from other random starts gave one over ten times higher in 1 (2%), by 300,000 times, and over ten times lower in 2.", "DFT refines only the potential's lowest saddle for a stage, unless that fails. ", "No site's model was checked against a measurement on a surface. So a small difference between two sites may be chance."], "molecules": {"Mo(CO)5": {"spin": "singlet", "charges_e": ["Mo +0.27"], "dipole_D": 2.78, "symmetry_number": 4}, "SiH3NHSiH3": {"spin": "singlet", "reacting_bonds": ["H–N 1.01 Å, order 0.91"], "dipole_D": 0.92, "symmetry_number": 2}, "MoH(N(SiH3)2)(CO)5": {"search": "This form is from a further search, which made its ligands change places. It's 30 kJ/mol under the first search's in ωB97M-V, from which the path was sought.", "spin": "singlet", "reacting_bonds": ["Mo–H 1.73 Å, order 0.68", "Mo–N 2.17 Å, order 0.62"], "charges_e": ["Mo +0.32"], "dipole_D": 2.03, "symmetry_number": 1}}, "the_parted_bond_in_the_product": "H–N 3.76 Å, order 0.02", "reaction_enthalpy_at_298_K_kJ_mol": {"ωB97M-V": 10.1, "PW6B95-D3(BJ)": 30.1, "PBE0-D3(BJ)": 30.0, "r²SCAN-D4": 28.5, "range": "20.0 kJ/mol, 81% of their mean size", "signs": "agree"}, "of_which_zero_point_kJ_mol": -5.6, "reaction_entropy_at_298_K_J_mol_K": -177.2, "ωB97M-V_reaction_free_energy_at_1_bar_kJ_mol": {"100 °C": 76.3, "200 °C": 93.8, "300 °C": 111.0, "400 °C": 128.0}, "paths": [{"whole_spin": "singlet", "tries": 192, "path": "The lowest found. A lower one may exist.", "stages": [{"saddle_between": "the reactants' complex and the product, by descents on the potential, whose saddle is like this one", "imaginary_mode_cm-1": "1028i", "enthalpy_over_the_free_reactants_at_298_K_kJ_mol": {"ωB97M-V": 75.5, "PW6B95-D3(BJ)": 85.3, "PBE0-D3(BJ)": 82.4, "r²SCAN-D4": 78.2, "range": "9.8 kJ/mol, 12% of their mean size", "signs": "agree"}, "of_which_zero_point_kJ_mol": -8.1, "entropy_at_298_K_J_mol_K": -183.3, "parting": ["H–N 1.69 Å, order 0.14"], "forming": ["Mo–H 1.70 Å, order 0.57", "Mo–N 2.23 Å, order 0.48"], "other_bonds_between_the_two": ["C–H 1.71 Å, order 0.20"], "charge_on_the_first_reactants_atoms_e": 0.31, "structure_Å": "Mo 0.00 0.00 0.00; C -1.53 -1.15 -0.75; O -2.36 -1.81 -1.15; C 0.52 -1.65 0.98; O 0.82 -2.60 1.54; C -0.72 1.70 -1.15; O -1.04 2.62 -1.72; C 1.15 -0.64 -1.59; O 1.71 -1.08 -2.48; C -1.24 0.48 1.58; O -1.99 0.65 2.43; Si 1.11 2.54 1.91; H -0.13 3.31 1.61; H 0.82 1.77 3.16; H 2.20 3.51 2.19; N 1.54 1.48 0.64; H 1.33 -0.14 1.05; Si 2.87 1.71 -0.41; H 3.78 2.76 0.11; H 3.64 0.44 -0.57; H 2.44 2.11 -1.79"}], "lowest_complexes_found": [{"what": "the reactants' complex", "enthalpy_over_the_free_reactants_at_298_K_kJ_mol": {"ωB97M-V": -94.9, "PW6B95-D3(BJ)": -97.5, "PBE0-D3(BJ)": -99.9, "r²SCAN-D4": -94.2, "range": "5.7 kJ/mol, 6% of their mean size", "signs": "agree"}, "entropy_at_298_K_J_mol_K": -187.7, "parting": ["H–N 1.02 Å, order 0.88"], "forming": ["Mo–H 2.79 Å, order 0.04", "Mo–N 2.38 Å, order 0.28"], "charge_on_the_first_reactants_atoms_e": -0.11}]}], "rates": {"°C": [100, 200, 300, 400], "log10_rate_constant_cm3_per_molecule_and_s": {"ωB97M-V": [-26.2, -23.9, -22.3, -21.2], "PW6B95-D3(BJ)": [-27.6, -25.0, -23.2, -22.0], "PBE0-D3(BJ)": [-27.2, -24.7, -23.0, -21.7], "r²SCAN-D4": [-26.6, -24.2, -22.6, -21.4], "range": [1.4, 1.1, 0.9, 0.8]}, "ωB97M-V_log10_chance_per_collision": [-16.7, -14.4, -12.9, -11.8], "ωB97M-V_limited_at_300_°C_by": "a saddle", "ωB97M-V_tunnelling_factor_at_the_highest_saddle": [2.1, 1.6, 1.4, 1.2]}, "doubts": ["Some of these results are doubtful; see the notes after them."], "notes_on_the_results": {"doubts": ["The product's values are for its lowest isomer, whose new ligands are 149° apart. The path may end in a higher isomer that has them side by side, and no way between the two was sought."]}, "run_times": ["search over shapes, conformers and spins, with the learned potential OrbMol-v2, 3 runs (10 to 21 atoms): 15 to 192 s each on 4 vCPUs (AMD EPYC).", "ωB97X-D3(BJ) relaxations and vibrations, and single points in four functionals, in PySCF (11 atoms): 1,636 s on 8 vCPUs (AMD EPYC).", "ωB97X-D3(BJ) relaxations and vibrations, and single points in four functionals, in PySCF (10 atoms): 154 s on 4 vCPUs (Intel Xeon).", "ωB97X-D3(BJ) relaxations and vibrations, and single points in four functionals, in PySCF, 2 runs (21 atoms): 3,710 to 6,040 s each on 16 vCPUs (AMD EPYC).", "search for a reaction's path, with the learned potential OrbMol-v2, 3 runs (21 atoms): 625 to 758 s each on 16 vCPUs (AMD EPYC).", "ωB97X-D3(BJ) saddle search and vibrations, and single points in four functionals, in PySCF (21 atoms): 3,017 s on 16 vCPUs (AMD EPYC).", "ωB97X-D3(BJ) relaxation of a complex, its vibrations, and single points in four functionals, in PySCF (21 atoms): 3,073 s on 16 vCPUs (AMD EPYC).", "search for forms with the ligands in other places, with the learned potential OrbMol-v2 (21 atoms): 68 s on 4 vCPUs (Intel Xeon)."]}